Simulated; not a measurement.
{"film": "amorphous In–Ga–Zn oxide (In:Ga:Zn = 1:1:4)", "defect": "one H in an oxygen vacancy", "series": "Single H atoms in oxygen vacancies in amorphous In–Ga–Zn oxide (In:Ga:Zn = 1:1:4), from site to site", "method": "Plane-wave PAW DFT in our DFT code, at the one k-point (¼, ¼, ¼) and at the film's own fixed lattice. r²SCAN found the structures, with the middle of a smooth cutoff at 330 eV in the searches and then at 540 eV. HSE06, DD-PBE0 and HISS are single points at those structures, at 510 eV. DD-PBE0 has 1/ε∞ = 0.272 of exact exchange, by the film's calculated ε∞, and HISS is a double range-separated hybrid. An even number of electrons was relaxed without spin, and then tested for a lower magnetic state in r²SCAN, but in the hybrids only at saddles with a narrow gap. \"HSE06, relaxed\" is no single point, but has each structure converged again in HSE06. At each charge DFT relaxed starting structures about the site, and for a full shell that stayed there a learned potential proposed more. The lowest form at the site was taken, which needn't be the lowest in the cell. Where hops were searched, it then settled, step by step, into any lower minimum that it reaches with its electrons kept, either over less than 0.2 eV or, if that minimum is no hop away, by a way no higher than its lowest hop. Values are for the settled form unless they say otherwise. Only forms with the H on metal were searched, and a hydroxyl beside trapped electrons may lie lower. Further electrons count as the defect's if a metal within 4.2 Å of the H has a good share of them, so their trap may be a new bond beside it. Some starts at −1 moved metals or an O by 1 to 3 Å to make room for one, and how fast such a form arises is unknown. The learned potential followed up only the first round of those starts, and only where that gave a new or lower form. A hop moves an O or H by over 1.5 Å to another site, or changes what an H is bonded to. It keeps any trapped electrons at every minimum and saddle on its way, and in r²SCAN has a barrier back of at least 0.15 eV. Its barrier is r²SCAN's highest saddle over the start, with no zero-point energy or correction for images. Where it has several, those within 0.1 eV of that one were tested too, and some lower ones, as where its prefactor is large. Its rate adds the waiting time over any of them that lengthens the wait by a quarter or more in some method. An untested one may still be the slowest. A rate is along that one way, and counts no time in any minimum but the start. A hop's end may fall further. A single hop may be undone, so these aren't the activation energies of diffusion. Climbing-image nudged elastic bands (NEBs) ran towards the likeliest neighbouring minima. A saddle was sought at each hump, and any that converged was relaxed down both sides, until saddles, or NEBs with no hump, joined the two ends, or a few rounds had run. The lowest hops found are given, with each sort of end in turn. Rates are from harmonic transition-state theory with quantum modes and no thermal expansion, times Skodje and Truhlar's tunnelling factor for a parabolic barrier. A prefactor is one saddle's rate divided by exp(−barrier/kT), so it includes the zero-point energy, which the barrier leaves out. Every method's rate has r²SCAN's prefactor, in which any other mode within 15 cm⁻¹ of zero counts as 15. The modes are the whole cell's, at the lower cutoff. Structures and charges are r²SCAN's. In, Ga and Zn count as bonded to O within 2.65, 2.35 and 2.5 Å, and to H within 2.45, 2.2 and 2.25. A bond to O is broken or made if it passes that by 0.15 Å on both sides. Coordinates are in Å from the O, the vacant site, the H or the middle of two H.", "film's_making": "The film is modelled by 6 cubic, periodic and stoichiometric cells of 156 atoms, with no surface and no hydrogen of their own. A learned potential cooled each from a melt, at 10 K/ps from 1,900 to 700 K, at no pressure. 2 more of this film's cells were dropped for beginning to crystallise. r²SCAN relaxed the cells to zero pressure, though a cube keeps a shear stress of about 1 GPa, and aged them: it put a vacancy (neutral, and +2) or a proton at each O, or a hydride beside each metal atom, relaxed, undid that and relaxed again, and kept any form that was over 0.04 eV lower with no O–O or metal–metal bond. A wider search can still find lower ones. A sputtered or ALD film isn't made so, and its structure may differ.", "known_errors": "At 34 sites r²SCAN's search was repeated with twice the effort and another seed. Of their 50 lowest barriers, 37 stayed within 0.05 eV. The rest moved by a median of 24%, and three several-fold, mostly as the defect began in another form. At the full cutoff and with opposite finite differences, 12 hops' r²SCAN prefactors moved by 0.08 of a decade (root mean square; 20%), but the harmonic approximation itself wasn't tested. Converged again in cells eight times as large, in r²SCAN at the lower cutoff, 61 barriers moved by 0.10 eV (root mean square; 12% of their mean), and most where the defect rearranges the film widely. Nine more had saddles whose filled level lay over r²SCAN's conduction edge or within 0.3 eV of it, and at least four of those ionised. Even with their electrons kept at the defect, the nine fell by 25% on average (17% in HSE06 at those structures), and two by over 75%. At the same structures, 31 r²SCAN barriers differed in VASP by 0.05 eV (root mean square; 6%). Against the RPA at the same structures, 36 barriers of defects with H were on average 12% lower in r²SCAN, and 7 to 8% in HSE06 and DD-PBE0, while HISS's scattered by 12%. For 24 of bare vacancies, the root mean square difference was 5% in HSE06 and DD-PBE0, 10% in r²SCAN and 14% in HISS.", "lab_check": "We found no measured barrier or rate that is known to be this defect's, so these values are unchecked. Models of films' anneals and transistors' drift that were built on like calculations have missed their tests against measurements.", "cell": {"atoms": "In12 Ga12 Zn48 O84", "side_Å": 12.49, "film's_density_g/cm³": 5.7}, "site": "cell 1, site 83 (Ga2Zn), an O that was chosen at random, apart from its cell's others", "charges": [{"charge": "+1", "start": {"vacant_O_site_in_the_perfect_film": {"its_metals_(and_how_many_O_each_has)": "Ga at 1.85 Å (4 O), Ga at 1.85 Å (4 O), Zn at 1.92 Å (4 O)", "Bader_charge_e": -1.32, "electron's_potential_energy_over_the_mean_at_O_eV": -0.11}, "hydrogen_is": "H on metal", "hydrogen": [{"nearest_O_Å": 2.8, "its_metals": "Ga at 1.84 Å (3 O), Ga at 1.87 Å (3 O), Zn at 2.01 Å (4 O)", "Bader_charge_e": -0.5}]}, "search": "36 relaxations at neighbouring places, 25 NEBs and 27 saddles", "hops": [{"hop": "the O about the H rearrange", "saddles_on_the_way": 1, "at_the_highest": "a rearrangement on the way", "H_moves_Å": [1.45], "film's_change": {"furthest_move": "O by 2.06 Å", "move_over_0.5_Å": "6 O and 2 Ga", "bonds_broken": "4 Zn–O", "bonds_made": "2 Ga–O and 2 Zn–O"}, "saddle": {"its_unstable_mode_moves_most": "O", "hydrogen": [{"nearest_O_Å": 2.428, "its_metals": "Ga at 1.66 Å (3 O), Zn at 1.66 Å (3 O)", "Bader_charge_e": -0.45}], "moving_O's_metals": "Ga at 1.82 Å (3 O), Ga at 1.97 Å (4 O), Zn at 2.30 Å (5 O)", "atoms_within_3.5_Å_of_the_moving_O_xyz": "O 0.00 0.00 0.00; Ga -0.18 -1.45 1.10; Ga 1.33 -0.59 -1.33; Zn -0.73 2.00 0.88; H 0.05 -2.61 -0.06; Ga -2.44 0.01 -1.13; O -1.91 1.81 -0.82; O 2.73 0.29 -0.51; O 0.62 0.37 -2.73; Zn 2.28 1.78 0.57; O -1.91 -1.53 1.67; O 1.11 -1.86 2.35; O 1.08 2.49 1.84; O -2.39 -1.84 -1.34", "imaginary_wavenumber_cm⁻¹": 63}, "end": {"hydrogen_is": "H on metal", "hydrogen": [{"nearest_O_Å": 2.297, "its_metals": "Ga at 1.64 Å (3 O), Zn at 1.68 Å (3 O)", "Bader_charge_e": -0.44}]}, "end_over_the_start_eV": {"r²SCAN": 0.2, "HSE06": 0.22, "DD-PBE0": 0.23, "HISS": 0.3, "HSE06, relaxed": 0.22}, "barrier_eV": {"r²SCAN": 0.49, "HSE06": 0.53, "DD-PBE0": 0.54, "HISS": 0.65, "HSE06, relaxed": 0.53}, "barrier's_range_across_methods": {"eV": 0.16, "percent_of_their_mean": 30}, "zero-point_change_eV": 0.0, "rates": {"100 °C": {"prefactor_THz": 0.78, "log10_of_the_rate_per_second": {"r²SCAN": 5.3, "HSE06": 4.8, "DD-PBE0": 4.6, "HISS": 3.1, "HSE06, relaxed": 4.7}, "range_in_decades": 2.2, "H's_rate_over_D's": 0.7}, "250 °C": {"prefactor_THz": 0.88, "log10_of_the_rate_per_second": {"r²SCAN": 7.2, "HSE06": 6.9, "DD-PBE0": 6.7, "HISS": 5.7, "HSE06, relaxed": 6.8}, "range_in_decades": 1.6, "H's_rate_over_D's": 0.8}, "400 °C": {"prefactor_THz": 0.94, "log10_of_the_rate_per_second": {"r²SCAN": 8.3, "HSE06": 8.0, "DD-PBE0": 7.9, "HISS": 7.1, "HSE06, relaxed": 8.0}, "range_in_decades": 1.2, "H's_rate_over_D's": 0.9}}}, {"hop": "from H on metal to a hydroxyl", "saddles_on_the_way": 1, "H_moves_Å": [2.15], "film's_change": {"furthest_move": "Zn by 0.44 Å", "bonds_broken": "1 Zn–O"}, "saddle": {"its_unstable_mode_moves_most": "H", "hydrogen": [{"nearest_O_Å": 1.431, "next_O_Å": 2.62, "between_those_O_Å": 3.01, "nearest_O's_metals": "Ga at 1.87 Å (4 O), Zn at 2.02 Å (4 O), Zn at 2.12 Å (4 O)", "its_metals": "Zn at 1.78 Å (3 O), Ga at 2.02 Å (3 O)", "Bader_charge_e": -0.05}], "atoms_within_3.5_Å_of_the_moving_H_xyz": "H 0.00 0.00 0.00; O 0.48 -1.24 0.52; Zn -1.23 0.12 -1.28; Ga -0.47 1.78 0.84; Ga 1.63 -0.29 1.64; O 0.75 1.25 2.18; Zn -1.29 -2.40 0.33; O -2.57 -1.24 -0.51; O -0.53 -0.87 -2.80; Zn 1.29 -2.64 -0.71; O 2.93 0.49 0.56; O -2.26 1.58 1.42; Ga 1.39 2.26 -1.98; O -2.80 1.30 -1.53", "imaginary_wavenumber_cm⁻¹": 1229}, "end": {"hydrogen_is": "a hydroxyl", "hydrogen": [{"nearest_O_Å": 0.977, "next_O_Å": 2.82, "between_those_O_Å": 3.5, "nearest_O's_metals": "Ga at 1.93 Å (4 O), Zn at 2.10 Å (4 O), Zn at 2.34 Å (4 O)", "Bader_charge_e": 0.52}], "trapped_electrons": {"of_the_highest_filled_level": "Ga with 3 O has 9% (and gains 0.53 e), Ga with 3 O has 9% (and gains 0.50 e), Zn with 3 O has 8% (and gains 0.32 e)", "closest_of_those_metals": "Ga–Ga at 2.77 Å, against 3.21 in the perfect film"}}, "end_over_the_start_eV": {"r²SCAN": 0.32, "HSE06": 0.25, "DD-PBE0": 0.26, "HISS": 0.34, "HSE06, relaxed": 0.25}, "barrier_eV": {"r²SCAN": 1.29, "HSE06": 1.33, "DD-PBE0": 1.36, "HISS": 1.52, "HSE06, relaxed": 1.33}, "barrier's_range_across_methods": {"eV": 0.23, "percent_of_their_mean": 17}, "zero-point_change_eV": -0.05, "rates": {"100 °C": {"prefactor_THz": 140.0, "log10_of_the_rate_per_second": {"r²SCAN": -3.3, "HSE06": -3.8, "DD-PBE0": -4.2, "HISS": -6.4, "HSE06, relaxed": -3.8}, "range_in_decades": 3.2, "H's_rate_over_D's": 2.9}, "250 °C": {"prefactor_THz": 63.0, "log10_of_the_rate_per_second": {"r²SCAN": 1.4, "HSE06": 1.0, "DD-PBE0": 0.7, "HISS": -0.9, "HSE06, relaxed": 1.0}, "range_in_decades": 2.3, "H's_rate_over_D's": 1.9}, "400 °C": {"prefactor_THz": 48.0, "log10_of_the_rate_per_second": {"r²SCAN": 4.0, "HSE06": 3.7, "DD-PBE0": 3.5, "HISS": 2.3, "HSE06, relaxed": 3.7}, "range_in_decades": 1.8, "H's_rate_over_D's": 1.6}}}, {"hop": "from H on metal to a hydroxyl", "saddles_on_the_way": 1, "H_moves_Å": [1.95], "film's_change": {"furthest_move": "O by 0.91 Å", "move_over_0.5_Å": "1 O and 1 Ga"}, "saddle": {"its_unstable_mode_moves_most": "H", "hydrogen": [{"nearest_O_Å": 1.398, "next_O_Å": 2.58, "between_those_O_Å": 3.4, "nearest_O's_metals": "Ga at 1.87 Å (4 O), Zn at 2.03 Å (5 O), In at 2.35 Å (5 O)", "its_metals": "Zn at 1.81 Å (3 O), Ga at 1.99 Å (3 O), Ga at 2.19 Å (4 O)", "Bader_charge_e": -0.01}], "atoms_within_3.5_Å_of_the_moving_H_xyz": "H 0.00 0.00 0.00; O 1.11 0.25 -0.82; Zn -1.63 -0.63 -0.48; Ga -0.89 0.90 1.54; Ga 0.54 2.03 -0.65; O 0.22 -2.14 1.44; O -0.60 2.58 0.78; Zn 0.88 -0.94 -2.45; O -1.03 -1.51 -2.09; Ga 1.26 -0.98 2.39; O 0.36 0.58 2.90; O 2.71 -0.16 1.50; In 3.06 -0.98 -0.39; O -3.15 0.64 -0.79; O 1.87 -2.38 -1.46; Zn 0.98 -3.25 0.03; O 2.07 2.76 0.02", "imaginary_wavenumber_cm⁻¹": 1262}, "end": {"hydrogen_is": "a hydroxyl", "hydrogen": [{"nearest_O_Å": 0.981, "next_O_Å": 2.03, "between_those_O_Å": 3.01, "nearest_O's_metals": "Ga at 1.96 Å (3 O), Zn at 2.06 Å (5 O), In at 2.32 Å (5 O)", "Bader_charge_e": 0.57}], "trapped_electrons": {"of_the_highest_filled_level": "Ga with 3 O has 16% (and gains 0.70 e), Ga with 3 O has 11% (and gains 0.50 e)", "closest_of_those_metals": "Ga–Ga at 2.51 Å, against 3.21 in the perfect film"}}, "end_over_the_start_eV": {"r²SCAN": 0.32, "HSE06": 0.25, "DD-PBE0": 0.27, "HISS": 0.4, "HSE06, relaxed": 0.25}, "barrier_eV": {"r²SCAN": 1.42, "HSE06": 1.49, "DD-PBE0": 1.53, "HISS": 1.82, "HSE06, relaxed": 1.49}, "barrier's_range_across_methods": {"eV": 0.4, "percent_of_their_mean": 26}, "zero-point_change_eV": -0.08, "rates": {"100 °C": {"prefactor_THz": 110.0, "log10_of_the_rate_per_second": {"r²SCAN": -5.2, "HSE06": -6.1, "DD-PBE0": -6.6, "HISS": -10.5, "HSE06, relaxed": -6.1}, "range_in_decades": 5.3, "H's_rate_over_D's": 3.1}, "250 °C": {"prefactor_THz": 36.0, "log10_of_the_rate_per_second": {"r²SCAN": -0.2, "HSE06": -0.8, "DD-PBE0": -1.2, "HISS": -4.0, "HSE06, relaxed": -0.8}, "range_in_decades": 3.8, "H's_rate_over_D's": 1.9}, "400 °C": {"prefactor_THz": 24.0, "log10_of_the_rate_per_second": {"r²SCAN": 2.7, "HSE06": 2.2, "DD-PBE0": 1.9, "HISS": -0.2, "HSE06, relaxed": 2.2}, "range_in_decades": 3.0, "H's_rate_over_D's": 1.6}}}]}], "note_on_the_runs": "A run of rough relaxations has up to four, with the time of all and the steps of the longest.", "run_times": ["rough r²SCAN relaxations of a search, in our DFT code, 9 runs (156 atoms): 202 to 532 s each on 8 vCPUs (AMD EPYC).", "rough r²SCAN bands, with their saddles and descents, in our DFT code, 25 runs (156 atoms): 206 to 1,526 s each on 8 vCPUs (AMD EPYC).", "r²SCAN saddle search and single point, in our DFT code, 3 runs (156 atoms): 252 to 384 s each on 8 vCPUs (AMD EPYC, Intel Xeon).", "single points in HSE06, DD-PBE0, HISS, with the search for lower states, in our DFT code, 6 runs (156 atoms): 40 to 51 s each on one H200.", "HSE06 saddle search and single point, in our DFT code, 3 runs (156 atoms): 25 to 28 s each on one H200.", "r²SCAN relaxation and single point, in our DFT code, 3 runs (156 atoms): 204 to 216 s each on 8 vCPUs (AMD EPYC).", "HSE06 relaxation and single point, in our DFT code, 3 runs (156 atoms): 20 to 28 s each on one H200.", "the whole cell's rough r²SCAN force constants, by finite differences, in our DFT code, 4 runs (156 atoms): 143 to 172 s each on one H200."]}